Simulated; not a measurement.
{"formula": "Cs3LaTe2O9", "space_group": "P6_3/mmc", "property": "Bader charges", "method": {"name": "r²SCAN, with Bader's analysis of the density", "program": "our DFT code", "known_error": "In our tests on over 100 crystals, our DFT code's and VASP's mean charges of an element differed by 0.01 e in the median, and by about 0.3 e at most, in perchlorates, where our DFT code's match a calculation with all the electrons."}, "notes": ["Sites are numbered by element in the order of the structure's list, and are given only where an element's atoms differ by 0.05 e or more.", "A Bader charge is not an oxidation state: in a salt it's usually smaller, and in an alloy it also counts how the atoms share the space.", "Our own script averages the atoms' charges, and gives any maximum of the density on a bond between two like atoms of a non-metal or metalloid to those atoms.", "The values leave out spin–orbit coupling.", "The remaining notes are on the crystal's structure and ground state.", "The gap in r²SCAN is typically 20 to 30% too narrow, by our tests."], "structure": {"cell": {"a": 6.358, "c": 14.855}, "sites": [["Cs", "2b", 0, 0, 0.25], ["Cs", "4f", "1/3", "2/3", 0.1053], ["La", "2a", 0, 0, 0], ["Te", "4f", "1/3", "2/3", 0.6534], ["O", "6h", 0.5359, 0.0718, 0.25], ["O", "12k", 0.1853, 0.3706, 0.5892]], "relaxed_in": "r²SCAN", "starting_structure": "a guess, made by putting other elements into another crystal's structure, and relaxing or resizing it with learned potentials"}, "values": {"mean_charges_e": {"Cs": 0.86, "La": 2.25, "Te": 3.32, "O": -1.27}, "charges_of_unlike_sites_e": {"O1": -1.23, "O2": -1.3}, "mean_basin_volumes_Å3": {"Cs": 30.2, "La": 18.8, "Te": 9.0, "O": 14.8}}, "ground_state": {"method": "r²SCAN", "program": "our DFT code", "energy_above_hull_meV_per_atom": 0, "magnetic_order": "none"}, "run_times": {"this_property": ["Our DFT code, r²SCAN single point with Bader charges (30 atoms, 108 k-points): 44 s on 4 vCPUs (Intel Xeon)."]}}